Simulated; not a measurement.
{"formula": "TiTa3Mn8", "space_group": "P3m1", "property": "Bader charges", "method": {"name": "r²SCAN, with Bader's analysis of the density", "program": "our DFT code", "known_error": "In our tests on over 100 crystals, our DFT code's and VASP's mean charges of an element differed by 0.01 e in the median, and by about 0.3 e at most, in perchlorates, where our DFT code's match a calculation with all the electrons."}, "notes": ["Sites are numbered by element in the order of the structure's list, and are given only where an element's atoms differ by 0.05 e or more.", "A Bader charge is not an oxidation state: in a salt it's usually smaller, and in an alloy it also counts how the atoms share the space.", "Our own script averages the atoms' charges, and gives any maximum of the density on a bond between two like atoms of a non-metal or metalloid to those atoms.", "Electrons between the atoms, as in an electride, count as an atom's unless the density has a maximum there.", "The values leave out spin–orbit coupling.", "The remaining notes are on the crystal's structure and ground state.", "A non-collinear magnetic order, of which none was calculated, may be lower.", "r²SCAN can give a metal moments that are too large, or that the real one lacks, and can choose the wrong order."], "caution": "The crystal's structure or ground state is in some doubt; see the notes after the results.", "structure": {"cell": {"a": 4.969, "c": 7.961}, "sites": [["Ti", "1a", 0, 0, 0], ["Ta", "1a", 0, 0, 0.363], ["Ta", "1b", "1/3", "2/3", 0.5], ["Ta", "1b", "1/3", "2/3", 0.8618], ["Mn", "1c", "2/3", "1/3", 0.4313], ["Mn", "1c", "2/3", "1/3", 0.9321], ["Mn", "3d", 0.4949, 0.5051, 0.1804], ["Mn", "3d", 0.8381, 0.1619, 0.6823]], "relaxed_in": "r²SCAN", "starting_structure": "a guess, made by putting other elements into another crystal's structure, and relaxing or resizing it with learned potentials"}, "values": {"mean_charges_e": {"Ti": 1.29, "Ta": 0.54, "Mn": -0.36}, "charges_of_unlike_sites_e": {"Ta1": 0.53, "Ta2": 0.61, "Ta3": 0.48, "Mn1": -0.36, "Mn2": -0.47, "Mn3": -0.37, "Mn4": -0.32}, "mean_basin_volumes_Å3": {"Ti": 10.7, "Ta": 16.8, "Mn": 13.6}}, "ground_state": {"method": "r²SCAN", "program": "our DFT code", "energy_above_hull_meV_per_atom": 3, "magnetic_order": "antiferromagnetic"}, "notes_on_the_results": {"notes": ["The remaining notes are on the crystal's structure and ground state.", "In its magnetic order, a distortion strains the crystal by up to 1.3% and shifts atoms by up to 0.08 Å, which is averaged out in the structure that is given."]}, "run_times": {"this_property": ["Our DFT code, r²SCAN single point with Bader charges (24 atoms, 280 k-points, spin-polarised): 3.3 min on 16 vCPUs (AMD EPYC)."]}}